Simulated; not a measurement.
{"property": "ideal shear strength", "host": "GaAs", "host_structure": "zinc-blende", "load": "shear on (1 1 1) along [1 1 -2]", "guest": "Sn on 1 of 8 Ga sites", "cell": "Ga7SnAs8", "series": ["The ideal strength of zinc-blende GaAs in shear on (1 1 1) along [1 1 -2], with a guest on 1 of 8 Ga sites", "The ideal strength of zinc-blende GaAs in shear on (1 1 1) along [1 1 -2], by its share of Sn on Ga sites"], "definition": "The crystal's (1 1 1) planes, whose normal is z, are sheared evenly towards [1 1 -2], which is x, with its atoms and the other five stresses relaxed. The guests form an ordered, neutral superlattice, whether or not so much would dissolve. Its planes of guests can set the peak, so a random solution's strength may be quite different. The ideal strength is the first peak of the true stress against the engineering strain, along a path that keeps the cell's periodicity and the symmetry that the load leaves. It is an upper bound for a crystal with no defects, and real ones usually fail far below it.", "method": "r²SCAN, PBEsol and RPBE each relaxed the crystal and followed its own path, in VASP 6.6.1 (a patched build), in a cell of 16 atoms with 216 k-points and Gaussian smearing of 0.1 eV. All values are from plane waves to 600 eV and the PAW datasets Ga_h, Sn_d_GW and As_d. Stresses were corrected for the basis's Pulay stress. An optimiser of ours relaxed whatever the load's symmetry leaves free, until what was left should change the stress by about 1% or 0.02 GPa, though a point, even the peak, can be some 6% high where the crystal is about to give way. The highest point was then nudged, within that symmetry, and relaxed again more tightly. A fall of under 2% or 0.1 GPa isn't counted as a peak. The peak is the highest calculated point, so its strain can be off by half a step, and its stress can be about 2% low. HSE06 is a single point at r²SCAN's peak, on 8 k-points. Its stress is the slope of its energy along that path, with r²SCAN's change to the finer mesh added, so it only estimates its own peak. The runs had no spin, and at the highest stress a start from parallel moments found no lower state. With no load, the cell was also relaxed from a shake, which found nothing over 0.015 eV lower. It was then relaxed with each unlike bond of the guest pulled open by 1 Å, which found nothing over 0.01 eV lower. The pure host's path, on its own usual k-mesh, was tested near its highest stress, and further back if it was unstable there. The test took the phonons by finite displacements (Phonopy), at the 16 wavevectors of a supercell of 32 atoms with 64 k-points, and long waves in every direction from the elastic constants under that stress. It misses instabilities at other wavevectors, and any that has healed by that strain. Wavevectors are in the conventional cell's reciprocal vectors. Gaps are those on the k-mesh. There is no spin–orbit coupling, zero-point motion or temperature.", "known_errors": "Values of this sort haven't been checked against measurements. In a sample of cases, a finer k-mesh with less smearing moved most peaks by under 1%, but several metals' by up to 7%. Where a curve pauses, the mesh can also decide whether that pause counts as the first peak, and so change the value severalfold. Single points in a second code, our DFT code, on the same structures gave most peak stresses within 2%, and all over 1 GPa within 6%. Where PBEsol's peak was estimated in the same way as HSE06's, as a test, it missed that functional's own by 1% at the median, but by over 10% in a few cases. With free carriers the first slope is less certain than the peak. On the finer mesh with less smearing it rose by 6% with B in Si, though it didn't move with Si in AlN.", "doubts": ["Some of these results are doubtful; see the notes after them."], "peak_stress_GPa": {"r2SCAN": 5.15, "PBEsol": 3.73, "RPBE": 4.22, "HSE06": 5.3}, "agreement": "The methods span 1.57 GPa, or 34% of their mean size.", "strain_at_the_peak_percent": {"r2SCAN": 42.0, "PBEsol": 35.0, "RPBE": 38.5}, "how_the_path_ends": {"r2SCAN, PBEsol and RPBE": "The stress passes through a smooth peak."}, "earlier_instability": "Whether a distortion that the path forbids sets in earlier wasn't tested. In r²SCAN, in the pure host, no tested phonon or long wave is clearly unstable at a strain of 28.0%, where the stress is 97% of its highest.", "pure_host_peak_stress_on_the_same_k_points_GPa": {"r2SCAN": 6.35, "PBEsol": 5.04, "RPBE": 5.3}, "change_from_the_pure_host_percent": {"r2SCAN": -19.0, "PBEsol": -26.1, "RPBE": -20.4}, "agreement_on_the_change": "The methods agree on the sign. They span 7.1 percentage points, or 33% of their mean size.", "unstrained_crystal": {"space_group": "F-43m (216)", "conventional_cell_to_which_the_indices_refer_as_a_mean_over_the_supercell": {"r2SCAN": {"a_ang": 5.764}, "PBEsol": {"a_ang": 5.75}, "RPBE": {"a_ang": 5.908}}, "volume_that_the_guest_adds_good_to_about_1_r2SCAN_ang3": 18.4, "structure_r2SCAN": {"cell_ang": [[-2.353, 4.076, 6.656], [-2.353, -4.076, 6.656], [4.706, 0.0, 6.656]], "atoms_ang": ["As 0.000 0.000 2.636", "Ga 2.378 0.000 3.311", "As 2.221 0.000 5.777", "Ga -1.189 -2.059 3.311", "As -1.110 -1.923 5.777", "Ga 1.189 -2.059 6.673", "As 1.173 -2.031 9.154", "Ga -1.189 2.059 3.311", "As -1.110 1.923 5.777", "Ga 1.189 2.059 6.673", "As 1.173 2.031 9.154", "Ga -2.378 0.000 6.673", "As -2.345 0.000 9.154", "Ga 0.000 0.000 9.983", "As 0.000 0.000 12.471", "Sn 0.000 0.000 0.000"]}}, "path_r2SCAN": {"columns": ["strain_percent", "stress_GPa", "energy_meV_per_atom", "volume_change_percent", "strain_along_z_percent", "the_Ga–As_bond_that_stretches_most_ang", "gap_eV"], "rows": ["0.0 | 0.0 | 0.0 | 0.0 | 0.0 | 2.482 | 0.0", "1.4 | 0.26 | 0.3 | 0.0 | 0.1 | 2.482 | 0.0", "2.4 | 0.41 | 0.8 | -0.1 | 0.2 | 2.483 | 0.0", "3.0 | 0.48 | 1.2 | -0.1 | 0.3 | 2.484 | 0.0", "3.5 | 0.54 | 1.7 | -0.1 | 0.4 | 2.484 | 0.0", "7.0 | 1.08 | 5.8 | -0.5 | 0.8 | 2.49 | 0.0", "10.5 | 1.66 | 13.0 | -1.0 | 0.9 | 2.494 | 0.0", "14.0 | 2.26 | 23.3 | -1.5 | 0.9 | 2.498 | 0.0", "17.5 | 2.85 | 36.7 | -2.0 | 0.8 | 2.503 | 0.0", "21.0 | 3.41 | 53.3 | -2.5 | 0.7 | 2.511 | 0.0", "24.5 | 3.9 | 72.6 | -3.0 | 0.5 | 2.52 | 0.0", "28.0 | 4.3 | 94.5 | -3.6 | 0.2 | 2.527 | 0.0", "31.5 | 4.61 | 118.3 | -4.2 | -0.1 | 2.539 | 0.0", "35.0 | 4.89 | 143.6 | -4.9 | -0.5 | 2.555 | 0.0", "38.5 | 5.09 | 170.3 | -5.8 | -1.0 | 2.57 | 0.0", "42.0 | 5.15 | 198.0 | -6.7 | -1.6 | 2.587 | 0.0", "45.5 | 5.09 | 225.4 | -7.8 | -2.3 | 2.605 | 0.0", "49.0 | 4.98 | 251.6 | -8.9 | -2.8 | 2.613 | 0.0"]}, "path_PBEsol_strain_percent_and_stress_GPa": "0.0 0.0; 1.4 0.24; 3.5 0.53; 7.0 0.99; 10.5 1.51; 14.0 1.96; 17.5 2.41; 21.0 2.85; 24.5 3.23; 28.0 3.49; 31.5 3.66; 35.0 3.73; 38.5 3.61", "path_RPBE_strain_percent_and_stress_GPa": "0.0 0.0; 1.4 0.3; 3.5 0.72; 7.0 1.35; 10.5 1.88; 14.0 2.33; 17.5 2.74; 21.0 3.09; 24.5 3.41; 28.0 3.73; 31.5 3.96; 35.0 4.13; 38.5 4.22; 42.0 4.16; 45.5 4.04", "at_the_highest_stress_r2SCAN": {"space_group": "Cm (8)", "stresses_xx_yy_zz_yz_xz_xy_GPa_tension_positive": [-0.01, -0.02, 0.0, 0.0, 5.15, 0.0], "bonds_in_the_cell_with_their_lengths_unstrained_and_here_ang": ["3 Ga–As: 2.48 to 2.59", "3 Ga–As: 2.48 to 2.58", "1 Ga–As: 2.49 to 2.59", "2 Ga–As: 2.47 to 2.56", "1 Ga–As: 2.49 to 2.58", "2 Ga–As: 2.47 to 2.55", "1 Sn–As: 2.64 to 2.71", "6 more sets", "2 Ga–As: 2.47 to 2.45", "2 Ga–As: 2.49 to 2.46", "4 Ga–As: 2.48 to 2.44"], "structure": {"cell_ang": [[0.623, 4.183, 6.55], [0.623, -4.183, 6.55], [7.141, 0.0, 6.55]], "atoms_ang": ["As 1.175 0.000 2.571", "Ga 3.588 0.000 3.259", "As 4.497 0.000 5.607", "Ga 0.261 -2.138 3.366", "As 1.441 -2.070 5.636", "Ga 3.799 -2.131 6.612", "As 5.042 -2.058 8.878", "Ga 0.261 2.138 3.366", "As 1.441 2.070 5.636", "Ga 3.799 2.131 6.612", "As 5.042 2.058 8.878", "Ga 0.564 0.000 6.612", "As 1.760 0.000 8.907", "Ga 4.151 0.000 9.880", "As 5.320 0.000 12.187", "Sn -0.212 0.000 0.242"]}}, "gaps_there_on_HSE06's_mesh_eV": {"HSE06": 0.0, "r2SCAN": 0.0}, "notes_on_the_results": {"doubts": ["HSE06's estimate is rough, since on its coarser k-mesh the same estimate of r²SCAN's own stress is 15% off.", "The peak is far out, so a distortion that the path forbids may well set in much earlier."]}, "run_times": ["r²SCAN relaxation of the crystal, in VASP, 2 runs (2 atoms): 92 to 220 s each on 16 vCPUs (AMD EPYC).", "r²SCAN relaxations of the crystal with its guest, in VASP, 2 runs (16 atoms): 2,679 to 7,358 s each on 32 vCPUs (AMD EPYC, Intel Xeon).", "r²SCAN relaxation of the crystal, in VASP (16 atoms): 8,295 s on 32 vCPUs (Intel Xeon).", "r²SCAN relaxations along the path, in VASP, 19 runs (16 atoms): 1,261 to 9,735 s each on 32 vCPUs (AMD EPYC, Intel Xeon).", "r²SCAN relaxations along the path, in VASP, 9 runs (2 atoms): 674 to 1,684 s each on 16 vCPUs (AMD EPYC).", "r²SCAN phonons and stiffness of the unstrained crystal, in VASP (32 atoms): 3,883 s on 32 vCPUs (AMD EPYC).", "r²SCAN phonons and stiffness of the strained crystal, in VASP (32 atoms): 16,834 s on 32 vCPUs (AMD EPYC).", "r²SCAN single point at the peak, and a trial of moments, in VASP (16 atoms): 3,829 s on 32 vCPUs (AMD EPYC).", "HSE06 single point at the peak, in VASP (16 atoms): 12,631 s on 32 vCPUs (AMD EPYC).", "r²SCAN single point at the peak, in VASP (16 atoms): 228 s on 32 vCPUs (Intel Xeon).", "PBEsol relaxation of the crystal, in VASP (16 atoms): 138 s on 32 vCPUs (Intel Xeon).", "PBEsol relaxations along the path, in VASP, 5 runs (16 atoms): 767 to 1,557 s each on 32 vCPUs (AMD EPYC, Intel Xeon).", "PBEsol relaxation of the crystal, in VASP (2 atoms): 13 s on 16 vCPUs (AMD EPYC).", "PBEsol relaxations along the path, in VASP (2 atoms): 571 s on 16 vCPUs (AMD EPYC).", "RPBE relaxation of the crystal, in VASP (16 atoms): 325 s on 32 vCPUs (AMD EPYC).", "RPBE relaxations along the path, in VASP, 6 runs (16 atoms): 896 to 1,660 s each on 32 vCPUs (AMD EPYC, Intel Xeon).", "RPBE relaxation of the crystal, in VASP (2 atoms): 30 s on 16 vCPUs (AMD EPYC).", "RPBE relaxations along the path, in VASP (2 atoms): 781 s on 16 vCPUs (AMD EPYC)."]}